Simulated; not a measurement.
{"series": "Adsorption of H2O on the Cl-ended (100) faces of Si and Ge", "what_changes": "the share of Ge", "about": "These values are gathered from the members' own records, and the series may have further members that aren't given here. A pair of members is compared in the methods that have both. The methods disagree on it if two put it in opposite orders, each by more than any stated margin, and it's otherwise too close to tell if one is within that margin. Signs are counted likewise. A percentage is null where the mean size is within the margin. Agreement between methods doesn't show that they're right.", "quantities": [{"quantity": "adsorption energy, in eV", "methods_and_checks": ["Plane-wave PAW DFT, with one adsorbate in a periodic slab's cell. A learned potential proposed the poses, r²SCAN+rVV10 relaxed the best, and the other functionals took its lowest structure, which they relaxed again on metals and left as it was elsewhere, so another form may be lower in them. Each value is for the lowest structure found in which the adsorbate stays whole, counted from the clean slab and the free adsorbate, and is negative for binding. A member that reacted in every start, or in effect in its lowest structure, is missing. Reactions weren't searched for and no barrier was calculated, so a member with no remark on a lower product may be only metastable too. Members can also differ in their cell, as each one's coverage shows, and unlike surfaces in their slab's thickness and in how fully they're ended."], "members": [{"member": "Si(100)-(2×1), with one Cl on each dimer atom", "note": "0.8 per nm²; hydrogen-bonded, reaching below the outermost atoms; its class is unchecked against measurements", "r²SCAN+rVV10": -0.39, "rev-vdW-DF2": -0.32, "RPBE-D3": -0.2, "HSE06-D3": -0.32, "ωB97M-V": -0.44}, {"member": "Si₀.₅Ge₀.₅(100)-(2×1), with one Cl on each dimer atom", "note": "0.8 per nm²; hydrogen-bonded, reaching below the outermost atoms; its class is unchecked against measurements", "r²SCAN+rVV10": -0.53, "rev-vdW-DF2": -0.45, "RPBE-D3": -0.34, "HSE06-D3": -0.45, "ωB97M-V": -0.57}, {"member": "Ge(100)-(2×1), with one Cl on each dimer atom", "note": "0.8 per nm²; hydrogen-bonded, reaching below the outermost atoms; its class is unchecked against measurements", "r²SCAN+rVV10": -0.58, "rev-vdW-DF2": -0.5, "RPBE-D3": -0.42, "HSE06-D3": -0.5, "ωB97M-V": -0.61}], "agreement": {"margin": 0.05, "all methods": {"on_each_member's_sign": {"agree": 3, "disagree": 0}, "on_each_pair's_order": {"agree": 2, "disagree": 0, "too_close_to_tell": 1}}, "rev-vdW-DF2 against r²SCAN+rVV10": {"on_each_member's_sign": {"agree": 3, "disagree": 0}, "on_each_pair's_order": {"agree": 2, "disagree": 0, "too_close_to_tell": 1}, "mean_difference": 0.0767, "mean_absolute_difference_as_percent_of_the_mean_size": 15.3, "mean_absolute_difference_in_changes_between_members_as_percent_of_their_mean_size": 5.3}, "RPBE-D3 against r²SCAN+rVV10": {"on_each_member's_sign": {"agree": 3, "disagree": 0}, "on_each_pair's_order": {"agree": 2, "disagree": 0, "too_close_to_tell": 1}, "mean_difference": 0.18, "mean_absolute_difference_as_percent_of_the_mean_size": 36.0, "mean_absolute_difference_in_changes_between_members_as_percent_of_their_mean_size": 15.8}, "HSE06-D3 against r²SCAN+rVV10": {"on_each_member's_sign": {"agree": 3, "disagree": 0}, "on_each_pair's_order": {"agree": 2, "disagree": 0, "too_close_to_tell": 1}, "mean_difference": 0.0767, "mean_absolute_difference_as_percent_of_the_mean_size": 15.3, "mean_absolute_difference_in_changes_between_members_as_percent_of_their_mean_size": 5.3}, "ωB97M-V against r²SCAN+rVV10": {"on_each_member's_sign": {"agree": 3, "disagree": 0}, "on_each_pair's_order": {"agree": 2, "disagree": 0, "too_close_to_tell": 1}, "mean_difference": -0.04, "mean_absolute_difference_as_percent_of_the_mean_size": 8.0, "mean_absolute_difference_in_changes_between_members_as_percent_of_their_mean_size": 10.5}}}]}